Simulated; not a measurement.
{"series": "Wet etching by F⁻, with 6 further water molecules: Si–SiH₃, with H or SiH₃ on the centre", "what_changes": "the number of SiH₃ groups on the centre", "about": "These values are gathered from the members' own records, and the series may have further members that aren't given here. A pair of members is compared in the methods that have both. The methods disagree on it if two put it in opposite orders, each by more than any stated margin, and it's otherwise too close to tell if one is within that margin. Signs are counted likewise. A percentage is null where the mean size is within the margin. Agreement between methods doesn't show that they're right.", "quantities": [{"quantity": "the free-energy barrier at 25 °C, in kJ/mol, as the largest rise from the separate reactants, their complex or an intermediate", "methods_and_checks": ["Each cluster is a free molecule, whose name gives the bond that breaks after a dash, or as atoms 1 and 2 of its SMILES, and one step's rate isn't a film's etch rate. The functionals' values are def2-TZVPD single points by PySCF 2.15.1, in SMD water unless another continuum is named, on B3LYP-D4's structures, which a learned potential proposed, and with B3LYP-D4's vibrations. Any CCSD(T) is Psi4 1.11's DLPNO, with MP2's correction to the basis limit and ωB97M-V's solvation. The separate reactants are the cluster alone, and the etchant with its waters, each at 1 mol/L but for water, which is pure. Every method's barrier is along the path whose top is the lowest found by ωB97M-V, though it may start from a minimum beside that path, and every method's highest free energy is on that same path, which needn't be the lowest by the other methods. These calculations missed their check against measurements. ωB97M-V's barriers are 13 kJ/mol (17%) off on average for molecules in water, and order 49 of 53 clearly different pairs rightly, but its differences are about as far off as the measured ones are large. Against films' etch rates it's 27 kJ/mol (30%) off for Si, Ge and their compounds, and 44 (54%) too low for metals' oxides. It orders only 24 of 35 clear pairs of films rightly, and wrongly makes nitride faster than silica in dilute HF, and Ge slower than Si in H₂O₂."], "members": [{"member": "SiH₃–SiH₃", "note": "Associative. Its record lists a doubt.", "ωB97M-V": 99.4, "PBE0-D3(BJ)": 106.9, "r²SCAN-D4": 106.4, "LC-ωPBE-D3(BJ)": 124.8, "CCSD(T)": 109.7, "ωB97M-V in C-PCM": 89.8}, {"member": "SiH₂(SiH₃)–SiH₃", "note": "Associative.", "ωB97M-V": 119.3, "PBE0-D3(BJ)": 122.5, "r²SCAN-D4": 124.4, "LC-ωPBE-D3(BJ)": 137.1, "ωB97M-V in C-PCM": 104.5}, {"member": "SiH(SiH₃)₂–SiH₃", "note": "Direct.", "ωB97M-V": 133.5, "PBE0-D3(BJ)": 137.0, "r²SCAN-D4": 134.8, "LC-ωPBE-D3(BJ)": 154.1, "ωB97M-V in C-PCM": 119.8}], "agreement": {"margin": 4.0, "all methods": {"on_each_member's_sign": {"agree": 3, "disagree": 0}, "on_each_pair's_order": {"agree": 3, "disagree": 0}}, "PBE0-D3(BJ) against ωB97M-V": {"on_each_member's_sign": {"agree": 3, "disagree": 0}, "on_each_pair's_order": {"agree": 3, "disagree": 0}, "mean_difference": 4.73, "mean_absolute_difference_as_percent_of_the_mean_size": 4.0, "mean_absolute_difference_in_changes_between_members_as_percent_of_their_mean_size": 12.6}, "r²SCAN-D4 against ωB97M-V": {"on_each_member's_sign": {"agree": 3, "disagree": 0}, "on_each_pair's_order": {"agree": 3, "disagree": 0}, "mean_difference": 4.47, "mean_absolute_difference_as_percent_of_the_mean_size": 3.8, "mean_absolute_difference_in_changes_between_members_as_percent_of_their_mean_size": 16.7}, "LC-ωPBE-D3(BJ) against ωB97M-V": {"on_each_member's_sign": {"agree": 3, "disagree": 0}, "on_each_pair's_order": {"agree": 3, "disagree": 0}, "mean_difference": 21.3, "mean_absolute_difference_as_percent_of_the_mean_size": 18.1, "mean_absolute_difference_in_changes_between_members_as_percent_of_their_mean_size": 22.3}, "ωB97M-V in C-PCM against ωB97M-V": {"on_each_member's_sign": {"agree": 3, "disagree": 0}, "on_each_pair's_order": {"agree": 3, "disagree": 0}, "mean_difference": -12.7, "mean_absolute_difference_as_percent_of_the_mean_size": 10.8, "mean_absolute_difference_in_changes_between_members_as_percent_of_their_mean_size": 15.2}}}, {"quantity": "the path's highest free energy above the separate reactants at 25 °C, in kJ/mol", "methods_and_checks": ["Each cluster is a free molecule, whose name gives the bond that breaks after a dash, or as atoms 1 and 2 of its SMILES, and one step's rate isn't a film's etch rate. The functionals' values are def2-TZVPD single points by PySCF 2.15.1, in SMD water unless another continuum is named, on B3LYP-D4's structures, which a learned potential proposed, and with B3LYP-D4's vibrations. Any CCSD(T) is Psi4 1.11's DLPNO, with MP2's correction to the basis limit and ωB97M-V's solvation. The separate reactants are the cluster alone, and the etchant with its waters, each at 1 mol/L but for water, which is pure. Every method's barrier is along the path whose top is the lowest found by ωB97M-V, though it may start from a minimum beside that path, and every method's highest free energy is on that same path, which needn't be the lowest by the other methods. These calculations missed their check against measurements. ωB97M-V's barriers are 13 kJ/mol (17%) off on average for molecules in water, and order 49 of 53 clearly different pairs rightly, but its differences are about as far off as the measured ones are large. Against films' etch rates it's 27 kJ/mol (30%) off for Si, Ge and their compounds, and 44 (54%) too low for metals' oxides. It orders only 24 of 35 clear pairs of films rightly, and wrongly makes nitride faster than silica in dilute HF, and Ge slower than Si in H₂O₂."], "members": [{"member": "SiH₃–SiH₃", "ωB97M-V": 99.4, "PBE0-D3(BJ)": 106.9, "r²SCAN-D4": 106.4, "LC-ωPBE-D3(BJ)": 124.8, "CCSD(T)": 109.7, "ωB97M-V in C-PCM": 89.8}, {"member": "SiH₂(SiH₃)–SiH₃", "ωB97M-V": 119.3, "PBE0-D3(BJ)": 122.5, "r²SCAN-D4": 124.4, "LC-ωPBE-D3(BJ)": 137.1, "ωB97M-V in C-PCM": 104.5}, {"member": "SiH(SiH₃)₂–SiH₃", "ωB97M-V": 133.5, "PBE0-D3(BJ)": 137.0, "r²SCAN-D4": 134.8, "LC-ωPBE-D3(BJ)": 154.1, "ωB97M-V in C-PCM": 119.8}], "agreement": {"margin": 4.0, "all methods": {"on_each_member's_sign": {"agree": 3, "disagree": 0}, "on_each_pair's_order": {"agree": 3, "disagree": 0}}, "PBE0-D3(BJ) against ωB97M-V": {"on_each_member's_sign": {"agree": 3, "disagree": 0}, "on_each_pair's_order": {"agree": 3, "disagree": 0}, "mean_difference": 4.73, "mean_absolute_difference_as_percent_of_the_mean_size": 4.0, "mean_absolute_difference_in_changes_between_members_as_percent_of_their_mean_size": 12.6}, "r²SCAN-D4 against ωB97M-V": {"on_each_member's_sign": {"agree": 3, "disagree": 0}, "on_each_pair's_order": {"agree": 3, "disagree": 0}, "mean_difference": 4.47, "mean_absolute_difference_as_percent_of_the_mean_size": 3.8, "mean_absolute_difference_in_changes_between_members_as_percent_of_their_mean_size": 16.7}, "LC-ωPBE-D3(BJ) against ωB97M-V": {"on_each_member's_sign": {"agree": 3, "disagree": 0}, "on_each_pair's_order": {"agree": 3, "disagree": 0}, "mean_difference": 21.3, "mean_absolute_difference_as_percent_of_the_mean_size": 18.1, "mean_absolute_difference_in_changes_between_members_as_percent_of_their_mean_size": 22.3}, "ωB97M-V in C-PCM against ωB97M-V": {"on_each_member's_sign": {"agree": 3, "disagree": 0}, "on_each_pair's_order": {"agree": 3, "disagree": 0}, "mean_difference": -12.7, "mean_absolute_difference_as_percent_of_the_mean_size": 10.8, "mean_absolute_difference_in_changes_between_members_as_percent_of_their_mean_size": 15.2}}}]}